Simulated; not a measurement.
{"material": "I4₁/amd Mo₂N(001) on P-3m1 GeSb₄Te₇(0001)", "family": "metals on semiconductors and insulators", "design": {"substrate": "GeSb4Te7", "film": "Mo2N", "fit": 1}, "method": "Our DFT code. r²SCAN+rVV10 with PAW at 480 eV and a dipole correction, on two stoichiometric slabs that meet at one interface, in vacuum. A metal's slab is about 12 Å thick, and another's about 18 to 22 Å, or less in the densest crystals. The learned potential PET-MAD, with D3, thins the strained film, relaxes each slab's far face, and searches the placings of a few stored endings. It moves a magnetic metal, and some other magnets, only as a whole, and those thin as a usual metal does. For up to three pairs of endings, DFT then relaxes up to 6 Å on each side of the interface, with the rest of the film rigid, and the same atoms of each slab alone. The values are those of the pair with the highest work of separation less the cost of its two cuts, which is the potential's less what the bare slabs gain in DFT. Band edges are the unstrained bulk crystals' in HSE06, plus spin–orbit shifts from r²SCAN in VASP where an element is as heavy as Cu (in a magnet, only with Se, Br, Te or I). They are lined up by the atoms' potentials in each slab's middle, and followed to the interface along any field there. Where a metal's carriers enter r²SCAN's own bands, they are read just behind the relaxed atoms. The crystals were relaxed once beforehand in VASP's r²SCAN+rVV10, and PET-MAD ranked their faces.", "check_against_measurements": {"summary": "The barriers were compared with published measurements on 249 pairs, whatever face was measured and with a pair's two barriers related by its measured gap, and were 0.45 eV off for electrons and 0.53 for holes (root mean square), with the largest misses on wide gaps. Their differences between two substrates under one metal beat predicting none, though for electrons only narrowly without the gaps of over 5 eV, but those between two metals on one substrate didn't: they were 0.44 eV off against 0.38, though 70% of those measured at 0.2 eV or more had the right sign. The works were compared with those of 62 pairs, mostly from liquid drops on ceramics or glass and then raised by 28% (the median by which the solid metals' calculated surface energies exceed their liquids' measured surface tensions), and were 0.76 J/m² too high on average, most of all on nitrides, SiC and diamond, and their differences were worse than predicting none (1.04 against 0.54 J/m²). The dipole is unchecked. Where two metals' barriers were calculated to differ by 0.65 eV or more, the measured difference was typically a third of that, so a ranking of metals is the calculation's, and may not hold in real contacts. The 25 electron barriers that were calculated at 0.6 eV or less, with 1.5 eV or more for holes, were 0.5 eV too low on average. About a fifth of the library was added after this comparison: most of its magnets, ordered alloys and semimetals, every crystal of over 24 atoms, and those with Pr, Nd or a noble gas. Eleven electron barriers with those metals, seven of them Cr's, were then 0.77 eV off, or 0.43 without Cr on BN, which was 2.2 eV too low. Three more were stopped unfinished.", "properties": {"electron barrier": {"bar": "missed, with an error in a change of substrate of 0.63 eV, against a bar of 0.40 and 1.31 for predicting no change", "least_change_taken_as_resolved": "0.65 eV"}, "hole barrier": {"bar": "missed, with an error in a change of substrate of 0.80 eV, against a bar of 0.40 and 1.71 for predicting no change", "least_change_taken_as_resolved": "0.8 eV"}}, "failed": {"a barrier's change between two metals on one substrate": "an error of 0.44 eV, against a bar of 0.40 and 0.38 for predicting no change", "work of separation": "an error in a change of 1.04 J/m², against a bar of 0.45 and 0.54 for predicting no change"}}, "known_limit": "Against measurements of liquid metals on crystals with a gap, this method's works of separation did worse than predicting no change. They are those of ideal, clean faces, and can be many times the measured ones, above all on diamond, SiC and nitrides.", "no_result": "The band edges of bulk GeSb₄Te₇ couldn't be calculated, so no DFT was run on the interface. The electrons did not reach self-consistency.", "run_times": ["structure search with the learned potential PET-MAD and D3 (162 atoms): 295 s on 16 vCPUs (AMD EPYC).", "r²SCAN+rVV10 potentials and edges of a bulk crystal in our DFT code (12 atoms): 17 s on 16 vCPUs (AMD EPYC).", "HSE06 band edges of a bulk crystal in our DFT code (12 atoms): 36 s on 16 vCPUs (AMD EPYC).", "a step, with no result: 393 s on 16 vCPUs (AMD EPYC)."]}